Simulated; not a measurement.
{"film": "amorphous InGaZnO₄", "defect": "one added F", "series": "Added F atoms in amorphous InGaZnO₄, from site to site", "method": "Plane-wave PAW DFT in our DFT code, at the one k-point (¼, ¼, ¼) and at the film's own fixed lattice. r²SCAN found the structures, with the middle of a smooth cutoff at 330 eV in the searches and then at 540 eV. HSE06, DD-PBE0 and HISS are single points at those structures, at 510 eV. DD-PBE0 has 1/ε∞ = 0.276 of exact exchange, by the film's calculated ε∞, and HISS is a double range-separated hybrid. An even number of electrons was relaxed without spin, and then tested for a lower magnetic state in r²SCAN, but not in the hybrids. \"HSE06, relaxed\" is no single point, but has each structure converged again in HSE06. At each charge DFT relaxed starting structures about the site. Where a first round of those gave a form of the wanted sort, with an even number of electrons, a learned potential proposed more. The lowest form of that sort was taken, which needn't be the lowest in the cell. Where hops were searched, it then settled, step by step, into any lower minimum that it reaches with its charge kept, either over less than 0.2 eV or, if that minimum is no hop away, by a way no higher than its lowest hop. The film wasn't annealed about it. Only the ion F⁻ was searched, between the film's atoms or in the place of an O that it pushes out. The first starts lay within about 3.5 Å of the chosen O, and were followed wherever they relaxed to. A hop moves the defect by over 1.5 Å, or changes which anions are bonded to each other. It keeps its charge all the way, and in r²SCAN has a barrier back of at least 0.15 eV. Ways on which the charge leaves for a band weren't aimed at, and don't count. A move of under 2.5 Å counts only if the ion both loses a metal and gains one. Changing places with an O was hardly searched. A hop may only cross the void that it's in, and leaving that can take several times as much, so the lowest doesn't show how mobile it is. A hop's barrier is r²SCAN's highest saddle over the start, with no zero-point energy or correction for images. Where it has several, those within 0.1 eV of that one were tested too, and some lower ones, as where its prefactor is large. Its rate adds the waiting time over any of them that lengthens the wait by a quarter or more in some method. An untested one may still be the slowest. A rate is along that one way, and counts no time in any minimum but the start. A hop's end may fall further. A single hop may be undone, so these aren't the activation energies of diffusion. Climbing-image nudged elastic bands (NEBs) ran towards the likeliest neighbouring minima. A saddle was sought at each hump, and any that converged was relaxed down both sides, until saddles, or NEBs with no hump, joined the two ends, or a few rounds had run. The lowest hops found are given, with each sort of end in turn. Rates are from harmonic transition-state theory with quantum modes and no thermal expansion, times Skodje and Truhlar's tunnelling factor for a parabolic barrier. A prefactor is one saddle's rate divided by exp(−barrier/kT), so it includes the zero-point energy, which the barrier leaves out. Every method's rate has r²SCAN's prefactor, in which any other mode within 15 cm⁻¹ of zero counts as 15. The modes are the whole cell's, at the lower cutoff. Structures and charges are r²SCAN's. A way that was still unjoined after a few rounds of NEBs was dropped, unless those put it under every joined hop, in which case more were run. In, Ga and Zn count as bonded to O, F or N within 2.65, 2.35 and 2.5 Å, and to Cl within 0.35 more. Two anions are bonded within 2.1 Å, or 2.3 with Cl. A metal's count of O leaves out an added O₂. Its bond to O is broken or made if it passes that length by 0.15 Å on both sides.", "film's_making": "The film is modelled by 8 cubic, periodic and stoichiometric cells of 168 atoms, with no surface and no hydrogen of their own. A learned potential cooled each from a melt, at 10 K/ps from 1,900 to 700 K, at no pressure. r²SCAN relaxed the cells to zero pressure, though a cube keeps a shear stress of about 1 GPa, and aged them: it put a vacancy (neutral, and +2) or a proton at each O, or a hydride beside each metal atom, relaxed, undid that and relaxed again, and kept any form that was over 0.04 eV lower with no O–O or metal–metal bond. A wider search can still find lower ones. A sputtered or ALD film isn't made so, and its structure may differ.", "known_errors": "At 14 sites of seven such defects in two compositions, r²SCAN's search was repeated with about twice the starts and paths. Two, of F and Cl in an O's place, found lower starts and hadn't ended. Of the others' 14 lowest barriers, eight stayed within 0.05 eV, and six fell, by 3 to 23%, so a lower hop is often missed. Converged again in cells four times as large, in r²SCAN at the lower cutoff, 13 barriers moved by 0.06 eV (root mean square; 4% of their mean), and one of them by about 20%. Another, which moves 26 atoms, didn't converge there. At the same structures, 94 r²SCAN barriers, none of them O₂'s, differed in VASP by 0.05 eV (root mean square; 4% of their mean), and the oxide ion's by 9%. Against the RPA at the same structures, 131 barriers of F, Cl, N₂ and the oxide ion differed by 8% in r²SCAN, 4% in HSE06, 5% in DD-PBE0 and 14% in HISS (root mean squares, over their mean of 1.3 eV). These defects' prefactors weren't tested, and nor was the harmonic approximation.", "lab_check": "We know of no measured barrier or rate that is surely this defect's, so these values are unchecked.", "cell": {"atoms": "In24 Ga24 Zn24 O96", "side_Å": 12.96, "film's_density_g/cm³": 5.84}, "site": "cell 4, site 92, an O that was chosen at random, apart from its cell's others", "charges": [{"charge": "−1", "start": {"it_is": "a fluoride ion", "its_anions": [{"atom": "F", "its_metals_(and_how_many_O_each_has)": "Ga at 1.94 Å (4 O), Zn at 2.00 Å (3 O)", "Bader_charge_e": -0.8}]}, "search": "21 relaxations at neighbouring places, 18 NEBs and 19 saddles, some of which may be the same", "hops": [{"hop": "F moves to another place", "its_move_Å": 2.92, "its_metals": {"kept": "Ga", "lost": "Zn", "gained": "In"}, "saddles_on_the_way": 2, "film's_change": {"furthest_move": "F by 2.92 Å", "move_over_0.5_Å": "1 F, 3 Zn and 2 O", "bonds_broken": "1 In–O and 4 Zn–O", "bonds_made": "4 Zn–O"}, "saddle": {"its_unstable_mode_moves_most": "F", "its_anions": [{"atom": "F", "its_metals_(and_how_many_O_each_has)": "Ga at 2.00 Å (4 O), In at 2.16 Å (4 O)", "Bader_charge_e": -0.8}], "atoms_within_3.5_Å_of_the_moving_F_xyz": "F 0.00 0.00 0.00; Ga 0.23 -0.63 -1.89; In -0.23 2.15 0.00; O -0.51 1.24 -2.05; O 1.01 -2.07 -0.96; O -0.48 1.42 2.01; Zn 0.33 -2.43 0.79; Zn -1.92 0.10 1.84; O -1.14 -1.69 1.98; Zn 0.73 0.08 2.86; O 1.82 -0.27 -2.84; O 2.58 0.29 2.32", "imaginary_wavenumber_cm⁻¹": 79}, "end": {"it_is": "a fluoride ion", "its_anions": [{"atom": "F", "its_metals_(and_how_many_O_each_has)": "In at 2.08 Å (4 O), Ga at 2.21 Å (4 O)", "Bader_charge_e": -0.79}]}, "end_over_the_start_eV": {"r²SCAN": 0.18, "HSE06": 0.15, "DD-PBE0": 0.16, "HISS": 0.17, "HSE06, relaxed": 0.15}, "barrier_eV": {"r²SCAN": 0.36, "HSE06": 0.36, "DD-PBE0": 0.36, "HISS": 0.41, "HSE06, relaxed": 0.36}, "barrier's_range_across_methods": {"eV": 0.05, "percent_of_their_mean": 12}, "zero-point_change_eV": -0.01, "rates": {"100 °C": {"prefactor_THz": 4.8, "log10_of_the_rate_per_second": {"r²SCAN": 7.8, "HSE06": 7.8, "DD-PBE0": 7.8, "HISS": 7.2, "HSE06, relaxed": 7.8}, "range_in_decades": 0.6}, "250 °C": {"prefactor_THz": 4.8, "log10_of_the_rate_per_second": {"r²SCAN": 9.2, "HSE06": 9.2, "DD-PBE0": 9.2, "HISS": 8.8, "HSE06, relaxed": 9.2}, "range_in_decades": 0.4}, "400 °C": {"prefactor_THz": 4.8, "log10_of_the_rate_per_second": {"r²SCAN": 10.0, "HSE06": 10.0, "DD-PBE0": 10.0, "HISS": 9.6, "HSE06, relaxed": 10.0}, "range_in_decades": 0.3}}}, {"hop": "F moves to another place", "its_move_Å": 2.81, "its_metals": {"kept": "none", "lost": "GaZn", "gained": "Zn2"}, "saddles_on_the_way": 2, "film's_change": {"furthest_move": "F by 2.81 Å", "move_over_0.5_Å": "1 F, 3 Zn and 2 O", "bonds_broken": "5 Zn–O", "bonds_made": "5 Zn–O"}, "saddle": {"its_unstable_mode_moves_most": "F", "its_anions": [{"atom": "F", "its_metals_(and_how_many_O_each_has)": "Zn at 2.04 Å (4 O), Zn at 2.30 Å (4 O)", "Bader_charge_e": -0.81}], "atoms_within_3.5_Å_of_the_moving_F_xyz": "F 0.00 0.00 0.00; Zn 0.10 1.86 -0.83; Zn 0.33 -2.02 -1.06; Ga 2.53 0.17 -0.06; O 1.93 -0.92 -1.43; O 1.92 1.97 0.18; O -1.32 -1.06 2.26; O 0.12 0.95 -2.68; O -1.57 -2.53 -0.39; O -1.64 2.57 -0.47; Ga -2.45 -1.69 0.98; Zn -2.92 1.11 -0.62; O -3.28 -0.02 0.92; Ga 1.68 0.06 -2.99", "imaginary_wavenumber_cm⁻¹": 89}, "end": {"it_is": "a fluoride ion", "its_anions": [{"atom": "F", "its_metals_(and_how_many_O_each_has)": "Zn at 2.02 Å (3 O), Zn at 2.09 Å (4 O)", "Bader_charge_e": -0.8}]}, "end_over_the_start_eV": {"r²SCAN": 0.16, "HSE06": 0.2, "DD-PBE0": 0.21, "HISS": 0.31, "HSE06, relaxed": 0.2}, "barrier_eV": {"r²SCAN": 0.38, "HSE06": 0.41, "DD-PBE0": 0.43, "HISS": 0.56, "HSE06, relaxed": 0.4}, "barrier's_range_across_methods": {"eV": 0.17, "percent_of_their_mean": 40}, "zero-point_change_eV": -0.06, "rates": {"100 °C": {"prefactor_THz": 59.0, "log10_of_the_rate_per_second": {"r²SCAN": 8.6, "HSE06": 8.3, "DD-PBE0": 7.9, "HISS": 6.3, "HSE06, relaxed": 8.3}, "range_in_decades": 2.3}, "250 °C": {"prefactor_THz": 48.0, "log10_of_the_rate_per_second": {"r²SCAN": 10.0, "HSE06": 9.8, "DD-PBE0": 9.5, "HISS": 8.3, "HSE06, relaxed": 9.8}, "range_in_decades": 1.7}, "400 °C": {"prefactor_THz": 44.0, "log10_of_the_rate_per_second": {"r²SCAN": 10.8, "HSE06": 10.6, "DD-PBE0": 10.4, "HISS": 9.5, "HSE06, relaxed": 10.6}, "range_in_decades": 1.3}}}], "barriers_of_the_other_hops_that_were_found,_in_r²SCAN_at_the_lower_cutoff_eV": [0.51, 1.1]}], "note_on_the_runs": "A run of rough relaxations has up to four, with the time of all and the steps of the longest.", "run_times": ["rough r²SCAN relaxations of a search, in our DFT code, 6 runs (169 atoms): 202 to 2,723 s each on 4 vCPUs (AMD EPYC, Intel Xeon).", "rough r²SCAN bands, with their saddles and descents, in our DFT code, 18 runs (169 atoms): 239 to 9,384 s each on 4 vCPUs (AMD EPYC, Intel Xeon).", "r²SCAN saddle search and single point, in our DFT code, 2 runs (169 atoms): 259 to 422 s each on 8 vCPUs (AMD EPYC, Intel Xeon).", "single points in HSE06, DD-PBE0, HISS, with the search for lower states, in our DFT code, 4 runs (169 atoms): 41 to 60 s each on one H100.", "HSE06 saddle search and single point, in our DFT code, 2 runs (169 atoms): 30 to 35 s each on one H100.", "r²SCAN relaxation and single point, in our DFT code, 2 runs (169 atoms): 294 to 487 s each on 8 vCPUs (AMD EPYC, Intel Xeon).", "HSE06 relaxation and single point, in our DFT code, 2 runs (169 atoms): 24 to 28 s each on one H100.", "the whole cell's rough r²SCAN force constants, by finite differences, in our DFT code, 3 runs (169 atoms): 220 to 261 s each on one H100."]}